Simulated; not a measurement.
{"material": "Pm-3m ScAl₃(110) on I-4 ZnAl₂Te₄(100)", "family": "metals on semiconductors and insulators", "design": {"substrate": "ZnAl2Te4", "film": "ScAl3", "fit": 1}, "method": "One abrupt interface between two stoichiometric slabs in vacuum, at 0 K, with the film strained to the substrate. Indices are on the axes of each space group's standard setting. Each crystal was relaxed beforehand in r²SCAN+rVV10 in VASP. The learned potential PET-MAD ranked its faces and endings, and with D3 chose the arrangement, and but for magnetic metals and some other magnets set the film's thinning and inner displacements and each slab's far face, which DFT holds as they are. r²SCAN+rVV10 in our DFT code (PAW, 480 eV, dipole correction) relaxed up to 6 Å on each side of the interface, and the same atoms of each slab alone, for up to three pairs of endings. The values are those of the pair with the highest work of separation less the cost of its two cuts, which is the potential's less what the bare slabs gain in DFT. Band edges are those of the unstrained bulk crystals in HSE06, plus any spin–orbit shift from r²SCAN in VASP, lined up by the atoms' potentials in each slab's middle, and followed to the interface along any field there.", "check_against_measurements": {"summary": "The barriers were compared with published measurements on 249 pairs, whatever face was measured and with a pair's two barriers related by its measured gap, and were 0.45 eV off for electrons and 0.53 for holes (root mean square), with the largest misses on wide gaps. Their differences between two substrates under one metal beat predicting none, though for electrons only narrowly without the gaps of over 5 eV, but those between two metals on one substrate didn't: they were 0.44 eV off against 0.38, though 70% of those measured at 0.2 eV or more had the right sign. The works were compared with those of 62 pairs, mostly from liquid drops on ceramics or glass and then raised by 28% (the median by which the solid metals' calculated surface energies exceed their liquids' measured surface tensions), and were 0.76 J/m² too high on average, most of all on nitrides, SiC and diamond, and their differences were worse than predicting none (1.04 against 0.54 J/m²). The dipole is unchecked. Where two metals' barriers were calculated to differ by 0.65 eV or more, the measured difference was typically a third of that, so a ranking of metals is the calculation's, and may not hold in real contacts. The 25 electron barriers that were calculated at 0.6 eV or less, with 1.5 eV or more for holes, were 0.5 eV too low on average. About a fifth of the library was added after this comparison: most of its magnets, ordered alloys and semimetals, every crystal of over 24 atoms, and those with Pr, Nd or a noble gas. Eleven electron barriers with those metals, seven of them Cr's, were then 0.77 eV off, or 0.43 without Cr on BN, which was 2.2 eV too low. Three more were stopped unfinished.", "properties": {"electron barrier": {"bar": "missed, with an error in a change of substrate of 0.63 eV, against a bar of 0.40 and 1.31 for predicting no change", "least_change_taken_as_resolved": "0.65 eV"}, "hole barrier": {"bar": "missed, with an error in a change of substrate of 0.80 eV, against a bar of 0.40 and 1.71 for predicting no change", "least_change_taken_as_resolved": "0.8 eV"}}, "failed": {"a barrier's change between two metals on one substrate": "an error of 0.44 eV, against a bar of 0.40 and 0.38 for predicting no change", "work of separation": "an error in a change of 1.04 J/m², against a bar of 0.45 and 0.54 for predicting no change"}}, "known_limit": "Against measurements of liquid metals on crystals with a gap, this method's works of separation did worse than predicting no change. They are those of ideal, clean faces, and can be many times the measured ones, above all on diamond, SiC and nitrides. Our DFT code often warns that a k-mesh, which is shifted off Γ, lacks the crystal's symmetry. For 107 bulk crystals with that warning, the HSE06 gaps were within 0.1 eV of VASP's. Its effect on the slabs is untested.", "warnings": ["Nothing tests how far the two crystals would react in time, or whether this interface could be grown. Other faces, endings or oxygen contents can give very different values."], "caution": "Some of these results are doubtful; see the notes after them.", "substrate": {"formula": "ZnAl2Te4", "space_group": "I-4", "lattice_lengths_A": [6.006, 6.006, 11.836], "face": "(100)", "cells_in_the_ending": 1, "outer_planes_before_relaxing": "Te₂, ZnAl₂ at 1.6 Å (the cut goes through a plane of Te₄, and leaves it partly filled, with Te₂)", "on_the_relaxed_bare_face": "each element's outermost atom lies at a depth of 0.0 Å for Te, 1.5 Å for Al and 2.0 Å for Zn", "hse06_gap_eV": 2.2, "r2scan_rvv10_gap_without_spin_orbit_coupling_eV": 2.06, "spin_orbit_coupling_included": true, "bare_ionisation_energy_eV": 6.1, "bare_electron_affinity_eV": 3.9}, "film": {"formula": "ScAl3", "space_group": "Pm-3m", "lattice_lengths_A": [4.079, 4.079, 4.079], "face": "(110)", "cells_in_the_ending": 1, "outer_planes_before_relaxing": "ScAl, Al₂ at 1.4 Å, ScAl at 2.9 Å", "on_the_relaxed_bare_face": "each element's outermost atom lies at a depth of 0.0 Å for Sc and 0.0 Å for Al", "note": "The lattice lengths are the unstrained crystal's, and the bare levels the strained film's.", "bare_work_function_eV": 3.57}, "fit": "6 cells of ScAl₃(110) on 2 of ZnAl₂Te₄(100), with [1-10] along [001], in 142.2 Å² and 180 atoms; the film is strained by +2.6% and −1.8% in the plane and +0.3% along its normal", "values": {"electron_barrier_eV": 1.23, "hole_barrier_eV": 0.97, "work_of_separation_J_per_m2": 0.92, "shortest_distance_across_A": 2.55, "interface_dipole_eV": -1.56}, "standard_errors": {}, "definitions": {"electron_barrier_eV": "The substrate's conduction edge less the Fermi level.", "hole_barrier_eV": "The Fermi level less the substrate's valence edge.", "work_of_separation_J_per_m2": "The energy to part the interface into two relaxed slabs, with the film still strained.", "shortest_distance_across_A": "The shortest distance between an atom of the substrate and one of the film.", "interface_dipole_eV": "How far joining raises the film's levels against the substrate's, from where a common vacuum level puts them."}, "search": ["the learned potential PET-MAD, with D3's dispersion, relaxed 32 placings of 2 pairs of endings, and has a work of separation of 1.09 J/m² for this one", "ZnAl₂Te₄ ends, before relaxing and in one cell of its face, in Te₂, ZnAl₂ at 1.6 Å (the cut goes through a plane of Te₄, and leaves it partly filled, with Te₂)", "ScAl₃ ends, before relaxing and in one cell of its face, in ScAl, Al₂ at 1.4 Å, ScAl at 2.9 Å"], "other_endings": ["in the same DFT with ScAl₃ ending in Al₂, ScAl at 1.4 Å, Al₂ at 2.9 Å, which ranks 0.39 J/m² behind: electron barrier 1.06 eV, hole barrier 1.14 eV, dipole −0.86 eV and work of separation 0.53 J/m², with a bare work function of 4.10 eV for ScAl₃ and Al–Te nearest across (its joined cell's furthest atom, of Te, moved 0.89 Å)"], "bonding": "shortest distance across 2.55 Å (Al–Zn, the film's atom first); contacts within 1.17 times their covalent radii and 0.7 Å of both atoms' shortest: Al–Zn 2.1 per nm² at 2.55–2.56 Å, Al–Al 2.1 per nm² at 2.67–2.71 Å, Al–Te 4.9 per nm² at 2.68–2.99 Å, Sc–Te 6.3 per nm² at 2.89–3.52 Å, Sc–Al 2.8 per nm² at 2.99–3.35 Å, Sc–Zn 0.7 per nm² at 3.21 Å", "structure": {"cell_A": [[0.0, 11.836, 0.0], [-12.012, 0.0, 0.0], [0.0, 0.0, 43.2]], "symbols": "Te Te Zn Al Al Te Te Te Te Zn Al Al Te Te Te Te Zn Al Al Te Te Te Te Zn Al Al Te Te Te Te Zn Al Al Te Te Te Te Zn Al Al Te Te Te Te Zn Al Al Te Te Te Te Zn Al Al Te Te Te Te Zn Al Al Te Te Te Te Zn Al Al Te Te Te Te Zn Al Al Te Te Te Te Zn Al Al Te Te Al Al Sc Al Al Al Sc Al Al Al Sc Al Al Al Sc Al Al Al Sc Al Al Al Sc Al Al Al Sc Al Al Al Sc Al Al Al Sc Al Al Al Sc Al Al Al Sc Al Al Al Sc Al Al Al Sc Al Al Al Sc Al Al Al Sc Al Al Al Sc Al Al Al Sc Al Al Al Sc Al Al Al Sc Al Al Al Sc Al Al Al Sc Al Al Al Sc Al Al Al Sc Al Al Al Sc Al", "substrate_atoms": 84, "positions_from_the_learned_potential_A": [[-1.45, 7.34, 7.04], [-4.56, 10.41, 7.12], [-2.6, 6.43, 9.07], [-3.41, 11.36, 9.14], [-6.04, 8.82, 8.54], [-4.58, 1.6, 10.14], [-1.42, 4.35, 10.17], [-1.49, 10.21, 10.37], [-4.52, 7.56, 10.37], [-6.01, 0.03, 11.78], [-6.0, 5.9, 11.77], [-2.99, 2.97, 11.78], [-1.57, 7.49, 13.18], [-4.42, 10.27, 13.2], [-4.59, 4.35, 13.34], [-1.43, 1.57, 13.36], [-3.0, 5.92, 14.77], [-3.0, 0.0, 14.77], [-6.01, 8.88, 14.77], [-4.57, 1.57, 16.19], [-1.41, 4.35, 16.21], [-1.59, 10.27, 16.34], [-4.44, 7.49, 16.36], [-6.01, 0.0, 17.78], [-6.01, 5.92, 17.78], [-3.0, 2.96, 17.78], [-1.57, 7.49, 19.19], [-4.42, 10.27, 19.21], [-4.59, 4.35, 19.35], [-1.43, 1.57, 19.37], [-3.03, 5.99, 20.8], [-2.97, 11.77, 20.76], [-6.03, 8.93, 20.79], [-4.65, 1.21, 22.28], [-1.29, 4.8, 22.35], [-1.61, 10.13, 22.38], [-4.45, 7.64, 22.52], [-4.94, 11.48, 24.6], [-6.44, 6.29, 23.63], [-2.94, 2.98, 23.14], [-4.88, 4.22, 24.57], [-1.19, 1.55, 24.57], [-7.46, 7.34, 7.04], [-10.57, 10.41, 7.12], [-8.61, 6.43, 9.07], [-9.42, 11.36, 9.14], [-0.04, 8.82, 8.54], [-10.58, 1.6, 10.14], [-7.42, 4.35, 10.17], [-7.5, 10.21, 10.37], [-10.53, 7.56, 10.37], [-0.0, 0.03, 11.78], [-12.01, 5.9, 11.77], [-9.0, 2.97, 11.78], [-7.58, 7.49, 13.18], [-10.42, 10.27, 13.2], [-10.6, 4.35, 13.34], [-7.44, 1.57, 13.36], [-9.01, 5.92, 14.77], [-9.01, 0.0, 14.77], [0.0, 8.88, 14.77], [-10.58, 1.57, 16.19], [-7.42, 4.35, 16.21], [-7.6, 10.27, 16.34], [-10.44, 7.49, 16.36], [0.0, 0.0, 17.78], [0.0, 5.92, 17.78], [-9.01, 2.96, 17.78], [-7.58, 7.49, 19.19], [-10.42, 10.27, 19.21], [-10.6, 4.35, 19.35], [-7.44, 1.57, 19.37], [-9.18, 6.1, 20.81], [-8.91, 11.71, 20.76], [-11.97, 8.82, 20.8], [-10.77, 1.38, 21.79], [-7.27, 4.53, 21.73], [-7.48, 10.28, 22.47], [-10.58, 7.55, 22.6], [-11.56, 11.22, 23.65], [-1.07, 6.6, 24.5], [-8.94, 2.89, 22.86], [-9.33, 4.66, 24.73], [-8.76, 1.06, 24.76], [-1.03, 10.12, 36.16], [-1.03, 1.42, 36.16], [-11.04, 11.69, 34.76], [-11.04, 8.73, 34.94], [-1.03, 1.35, 33.36], [-1.03, 10.19, 33.35], [-11.04, 8.73, 31.89], [-11.04, 11.69, 31.89], [-1.03, 10.19, 30.39], [-1.02, 1.31, 30.47], [-11.02, 11.68, 28.96], [-11.06, 8.74, 28.89], [-1.02, 1.36, 27.68], [-1.07, 10.15, 27.45], [-11.18, 8.67, 25.7], [-11.02, 11.5, 26.11], [-1.03, 4.2, 36.16], [-1.03, 7.34, 36.16], [-11.04, 5.77, 34.76], [-11.04, 2.81, 34.94], [-1.03, 7.27, 33.36], [-1.03, 4.28, 33.35], [-11.04, 2.81, 31.89], [-11.04, 5.77, 31.89], [-1.02, 4.29, 30.45], [-1.04, 7.29, 30.42], [-11.05, 5.79, 29.05], [-11.04, 2.81, 29.05], [-1.09, 7.36, 27.56], [-1.02, 4.32, 27.55], [-11.01, 2.72, 26.18], [-11.23, 5.82, 26.23], [-5.04, 10.12, 36.16], [-5.04, 1.42, 36.16], [-3.03, 11.69, 34.76], [-3.03, 8.73, 34.94], [-5.03, 1.35, 33.36], [-5.03, 10.19, 33.35], [-3.03, 8.73, 31.89], [-3.03, 11.69, 31.89], [-5.03, 10.19, 30.42], [-5.04, 1.34, 30.44], [-3.04, 11.71, 29.02], [-3.03, 8.74, 28.93], [-5.06, 1.29, 27.53], [-4.97, 10.1, 27.52], [-3.0, 8.71, 25.68], [-2.96, 11.64, 26.13], [-5.04, 4.2, 36.16], [-5.04, 7.34, 36.16], [-3.03, 5.77, 34.76], [-3.03, 2.81, 34.94], [-5.03, 7.27, 33.36], [-5.03, 4.28, 33.35], [-3.03, 2.81, 31.89], [-3.03, 5.77, 31.89], [-5.05, 4.32, 30.48], [-5.04, 7.28, 30.4], [-3.03, 5.76, 29.03], [-3.04, 2.81, 29.1], [-4.98, 7.3, 27.44], [-5.05, 4.29, 27.71], [-3.06, 2.82, 26.33], [-3.04, 5.81, 26.15], [-9.04, 10.12, 36.16], [-9.04, 1.42, 36.16], [-7.04, 11.69, 34.76], [-7.04, 8.73, 34.94], [-9.04, 1.35, 33.36], [-9.04, 10.19, 33.35], [-7.04, 8.73, 31.89], [-7.04, 11.69, 31.89], [-9.04, 10.18, 30.39], [-9.04, 1.33, 30.47], [-7.03, 11.66, 29.04], [-7.03, 8.73, 28.89], [-8.98, 1.36, 27.69], [-9.02, 10.13, 27.38], [-6.94, 8.75, 25.83], [-6.91, 11.62, 26.22], [-9.04, 4.2, 36.16], [-9.04, 7.34, 36.16], [-7.04, 5.77, 34.76], [-7.04, 2.81, 34.94], [-9.04, 7.27, 33.36], [-9.04, 4.28, 33.35], [-7.04, 2.81, 31.89], [-7.04, 5.77, 31.89], [-9.03, 4.3, 30.48], [-9.04, 7.29, 30.39], [-7.07, 5.79, 28.97], [-7.03, 2.82, 29.05], [-9.1, 7.34, 27.4], [-9.09, 4.26, 27.7], [-7.04, 2.94, 26.18], [-7.12, 5.94, 26.16]], "relaxed_positions_A": [[-1.45, 7.34, 7.04], [-4.56, 10.41, 7.12], [-2.6, 6.43, 9.07], [-3.41, 11.36, 9.14], [-6.04, 8.82, 8.54], [-4.58, 1.6, 10.14], [-1.42, 4.35, 10.17], [-1.49, 10.21, 10.37], [-4.52, 7.56, 10.37], [-6.01, 0.03, 11.78], [-6.0, 5.9, 11.77], [-2.99, 2.97, 11.78], [-1.57, 7.49, 13.18], [-4.42, 10.27, 13.2], [-4.59, 4.35, 13.34], [-1.43, 1.57, 13.36], [-3.0, 5.92, 14.77], [-3.0, 0.0, 14.77], [-6.01, 8.88, 14.77], [-4.57, 1.57, 16.19], [-1.41, 4.35, 16.21], [-1.59, 10.27, 16.34], [-4.44, 7.49, 16.36], [-6.01, 0.0, 17.78], [-6.01, 5.92, 17.78], [-3.0, 2.96, 17.78], [-1.57, 7.49, 19.19], [-4.42, 10.27, 19.21], [-4.59, 4.35, 19.35], [-1.43, 1.57, 19.37], [-3.03, 5.98, 20.8], [-2.97, 11.78, 20.76], [-6.04, 8.95, 20.8], [-4.63, 1.3, 22.25], [-1.3, 4.86, 22.42], [-1.63, 10.14, 22.35], [-4.48, 7.62, 22.48], [-4.94, 11.8, 24.67], [-6.5, 6.35, 23.64], [-2.91, 3.0, 23.23], [-4.94, 4.22, 24.61], [-1.14, 1.48, 24.59], [-7.46, 7.34, 7.04], [-10.57, 10.41, 7.12], [-8.61, 6.43, 9.07], [-9.42, 11.36, 9.14], [-0.04, 8.82, 8.54], [-10.58, 1.6, 10.14], [-7.42, 4.35, 10.17], [-7.5, 10.21, 10.37], [-10.53, 7.56, 10.37], [-0.0, 0.03, 11.78], [-12.01, 5.9, 11.77], [-9.0, 2.97, 11.78], [-7.58, 7.49, 13.18], [-10.42, 10.27, 13.2], [-10.6, 4.35, 13.34], [-7.44, 1.57, 13.36], [-9.01, 5.92, 14.77], [-9.01, 0.0, 14.77], [0.0, 8.88, 14.77], [-10.58, 1.57, 16.19], [-7.42, 4.35, 16.21], [-7.6, 10.27, 16.34], [-10.44, 7.49, 16.36], [0.0, 0.0, 17.78], [0.0, 5.92, 17.78], [-9.01, 2.96, 17.78], [-7.58, 7.49, 19.19], [-10.42, 10.27, 19.21], [-10.6, 4.35, 19.35], [-7.44, 1.57, 19.37], [-9.18, 6.1, 20.8], [-8.92, 11.72, 20.76], [-11.97, 8.82, 20.8], [-10.75, 1.38, 21.83], [-7.28, 4.53, 21.75], [-7.47, 10.33, 22.46], [-10.56, 7.56, 22.59], [-11.48, 10.99, 23.69], [-1.13, 6.72, 24.54], [-8.94, 2.89, 22.92], [-9.4, 4.69, 24.74], [-8.79, 1.01, 24.78], [-1.04, 10.11, 36.22], [-1.04, 1.41, 36.22], [-11.05, 11.68, 34.81], [-11.05, 8.72, 34.99], [-1.03, 1.34, 33.41], [-1.04, 10.18, 33.41], [-11.05, 8.72, 31.95], [-11.05, 11.68, 31.95], [-1.03, 10.17, 30.44], [-1.03, 1.31, 30.52], [-11.04, 11.68, 29.0], [-11.05, 8.72, 28.97], [-1.04, 1.38, 27.75], [-1.06, 10.15, 27.53], [-11.19, 8.66, 25.87], [-11.06, 11.51, 26.16], [-1.04, 4.19, 36.22], [-1.04, 7.33, 36.22], [-11.05, 5.76, 34.81], [-11.05, 2.8, 34.99], [-1.03, 7.26, 33.41], [-1.04, 4.27, 33.41], [-11.05, 2.8, 31.95], [-11.05, 5.76, 31.95], [-1.04, 4.26, 30.49], [-1.04, 7.28, 30.48], [-11.06, 5.76, 29.09], [-11.05, 2.8, 29.09], [-1.08, 7.34, 27.66], [-1.04, 4.28, 27.63], [-11.04, 2.74, 26.2], [-11.29, 5.8, 26.28], [-5.04, 10.11, 36.22], [-5.04, 1.41, 36.22], [-3.04, 11.68, 34.81], [-3.04, 8.72, 34.99], [-5.04, 1.34, 33.41], [-5.04, 10.18, 33.41], [-3.04, 8.72, 31.95], [-3.04, 11.68, 31.95], [-5.04, 10.16, 30.47], [-5.04, 1.35, 30.49], [-3.04, 11.69, 29.06], [-3.05, 8.73, 29.0], [-5.04, 1.32, 27.59], [-4.99, 10.09, 27.58], [-2.97, 8.69, 25.84], [-2.92, 11.66, 26.21], [-5.04, 4.19, 36.22], [-5.04, 7.33, 36.22], [-3.04, 5.76, 34.81], [-3.04, 2.8, 34.99], [-5.04, 7.26, 33.41], [-5.04, 4.27, 33.41], [-3.04, 2.8, 31.95], [-3.04, 5.76, 31.95], [-5.05, 4.3, 30.52], [-5.05, 7.28, 30.44], [-3.05, 5.76, 29.08], [-3.04, 2.81, 29.11], [-5.0, 7.28, 27.49], [-5.04, 4.25, 27.75], [-3.04, 2.83, 26.3], [-3.04, 5.8, 26.23], [-9.04, 10.11, 36.22], [-9.05, 1.41, 36.22], [-7.04, 11.68, 34.81], [-7.04, 8.72, 34.99], [-9.04, 1.34, 33.41], [-9.04, 10.18, 33.41], [-7.04, 8.72, 31.95], [-7.04, 11.68, 31.95], [-9.05, 10.17, 30.43], [-9.04, 1.33, 30.51], [-7.02, 11.68, 29.08], [-7.04, 8.72, 28.96], [-9.01, 1.35, 27.74], [-9.03, 10.14, 27.45], [-7.0, 8.71, 25.96], [-6.93, 11.61, 26.27], [-9.04, 4.19, 36.22], [-9.05, 7.33, 36.22], [-7.04, 5.76, 34.81], [-7.04, 2.8, 34.99], [-9.04, 7.26, 33.41], [-9.04, 4.27, 33.41], [-7.04, 2.8, 31.95], [-7.04, 5.76, 31.95], [-9.04, 4.27, 30.51], [-9.05, 7.28, 30.43], [-7.06, 5.77, 29.0], [-7.04, 2.81, 29.08], [-9.12, 7.28, 27.45], [-9.07, 4.25, 27.74], [-7.04, 2.88, 26.18], [-7.1, 5.91, 26.2]], "largest_force_eV_per_A": 0.064}, "notes_on_the_results": {"warnings": ["ZnAl₂Te₄'s bare levels, and so the dipole, are those of its partly filled plane, and may be far from a real surface's. So may the line-up, where the crystals hardly bond.", "The joined cell has rearranged, moving an atom of Al in ZnAl₂Te₄ by 1.6 Å, and another search could end elsewhere.", "The crystals have begun to react or mix, and the values include that. These atoms have lost at least half of their shortest bonds to their own crystal, and are bonded to the other: 1 Zn of ZnAl₂Te₄ (from Te to Al), 1 Te of ZnAl₂Te₄ (from Al to Al) and 1 Te of ZnAl₂Te₄ (from Zn to Al)."]}, "run_times": ["structure search with the learned potential PET-MAD and D3 (180 atoms): 448 s on 16 vCPUs (AMD EPYC).", "r²SCAN+rVV10 potentials and edges of a bulk crystal in our DFT code (7 atoms): 11 s on 16 vCPUs (Intel Xeon).", "HSE06 band edges of a bulk crystal in our DFT code (7 atoms): 9 s on 16 vCPUs (AMD EPYC).", "r²SCAN+rVV10 relaxation of a slab in our DFT code, 5 runs (84 to 180 atoms): 55 to 643 s each on 16 vCPUs (AMD EPYC).", "r²SCAN+rVV10 single point of a slab in our DFT code, 2 runs (180 atoms): 448 to 485 s each on 60 vCPUs (Intel Xeon).", "r²SCAN+rVV10 single point of a slab in our DFT code, 3 runs (84 to 96 atoms): 39 to 221 s each on 16 vCPUs (AMD EPYC, Intel Xeon)."]}